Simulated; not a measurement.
{"formula": "GaVSe3", "space_group": "Pnma", "property": "magnetic ground state among collinear orders", "method": {"name": "r²SCAN", "program": "dft", "known_error": "On insulators without a U in our tests, it told rightly whether a magnet has a net moment or is an antiferromagnet in 124 of 135, missed measured ordered moments by 0.4 μB on average, and gave an order to 9 of 22 that really have none. Its competing phases and elements may have used any of our builds. Put on one zero, their energies agreed within 0.13 meV per atom in nine of ten, but about one magnetic run in fifty ended in another state."}, "notes": ["The moments are spins alone, and a site's is that within a sphere whose radius is about 0.4 of its atom's shortest bond.", "A label such as Se1 counts that element's sites, in the structure's order."], "caution": "Some of these results are doubtful; see the notes after them.", "values": {"magnetic_order": "antiferromagnetic", "kind_of_order_is_decided_in_this_method": false, "net_moment_μB_per_formula_unit": 0.0, "site_moments_μB": {"V": [1.85, -1.85], "Se1": [0.07, -0.07], "Se3": [0.08, -0.08]}, "list_of_orders": [{"order": "the ground state's order (spins opposed in none of the V–V pairs at 3.70 Å, none at 3.98 Å and all at 6.20 Å)", "energy_meV_per_magnetic_atom": -1.9}, {"order": "parallel spins", "energy_meV_per_magnetic_atom": 0}, {"order": "spins opposed in none of the V–V pairs at 3.70 Å, none at 3.98 Å and half at 6.20 Å", "energy_meV_per_magnetic_atom": 0.7}, {"order": "spins opposed in none of the V–V pairs at 3.70 Å, half at 3.98 Å and half at 6.20 Å", "energy_meV_per_magnetic_atom": 10.7}, {"order": "spins opposed in all of the V–V pairs at 3.70 Å, half at 3.98 Å and none at 6.20 Å", "energy_meV_per_magnetic_atom": 12.1}]}, "structure": {"cell": {"a": 10.257, "b": 3.702, "c": 12.777}, "sites": [["Ga", "4c", 0.2307, 0.25, 0.2044], ["V", "4c", 0.4021, 0.25, 0.8866], ["Se", "4c", 0.2699, 0.25, 0.3896], ["Se", "4c", 0.4144, 0.25, 0.6792], ["Se", "4c", 0.4207, 0.25, 0.0922]], "relaxed_in": "r²SCAN", "starting_structure": "a guess, made by putting other elements into another crystal's structure, and relaxing or resizing it with learned potentials"}, "ground_state": {"method": "r²SCAN", "program": "dft", "energy_above_hull_meV_per_atom": 18}, "notes_on_the_results": {"notes": ["By their coarse meshes of k-points, the list's energies can be several meV off.", "The magnetic order is undecided, since the lowest states are too close to rank with confidence. One of them has a net moment of 2.0 μB per formula unit, and the values are for another. Spins are parallel out to 3.98 Å, and opposed in all of the V–V pairs at 6.20 Å and in none at 6.58 Å. The spins form (001) layers 2.9 to 3.5 Å apart, two up and two down.", "This is the lowest state found from 11 collinear starts. The list's distances and energies, per V, are from rougher runs with fewer k-points, on the structure relaxed from parallel spins. With the full k-points, and relaxed only where that promised a gain, this state lies 2.1 meV per V below parallel spins. Relaxing this order promised next to no gain, so its structure is the one to which the parallel start relaxed. The list leaves out further states, from +13.2 up.", "Calculated moments can open a gap as narrow as this crystal's in one that is really a metal, as r²SCAN's do in TaSe₂, though a real gap may also be wider."]}}